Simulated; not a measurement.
{"material": "I-42d CdSnP₂(101) on P6₃/m Si₃N₄(11-20)", "family": "junctions of semiconductors and insulators", "design": {"substrate": "Si3N4", "film": "CdSnP2", "fit": 1}, "method": "One abrupt interface between two stoichiometric slabs in vacuum, at 0 K, with the film strained to the substrate. Indices are on the axes of each space group's standard setting. Each crystal was relaxed beforehand in r²SCAN+rVV10 in VASP. The learned potential PET-MAD ranked its faces and endings, and with D3 chose the arrangement, and but for magnetic metals and some other magnets set the film's thinning and inner displacements and each slab's far face, which DFT holds as they are. r²SCAN+rVV10 in our DFT code (PAW, 480 eV, dipole correction) relaxed up to 6 Å on each side of the interface, and the same atoms of each slab alone, for up to three pairs of endings. The values are those of the pair with the highest work of separation less the cost of its two cuts, which is the potential's less what the bare slabs gain in DFT. Band edges are those of the unstrained bulk crystals in HSE06, plus any spin–orbit shift from r²SCAN in VASP, lined up by the atoms' potentials in each slab's middle, and followed to the interface along any field there.", "check_against_measurements": {"summary": "The valence offsets were compared with published measurements on 103 pairs, whatever face was measured, and the conduction offsets on 40, many of them derived from measured gaps. They were 0.91 and 0.93 eV off (root mean square). Half of the valence offsets were within 0.38 eV, but 19 missed by over 1 eV, and the worst by 3.9 eV. Sorted afterwards, those with a face that is said to be made neutral by a partly filled plane, or with a warning of a field, did no better than predicting no change, and those with a gap of over 6 eV were about 1.2 eV off. The work and the dipole are unchecked. About a fifth of the library was added after this comparison: most of its magnets, ordered alloys and semimetals, every crystal of over 24 atoms, and those with Pr, Nd or a noble gas.", "properties": {"valence offset": {"bar": "missed, with a mean error in a change of 0.92 eV, against a bar of 0.35 and 1.76 for predicting no change", "least_change_taken_as_resolved": "0.95 eV"}, "conduction offset": {"bar": "missed, with a mean error in a change of 0.70 eV, against a bar of 0.35 and 1.42 for predicting no change", "least_change_taken_as_resolved": "0.95 eV"}}}, "known_limit": "Our DFT code often warns that a k-mesh, which is shifted off Γ, lacks the crystal's symmetry. For 107 bulk crystals with that warning, the HSE06 gaps were within 0.1 eV of VASP's. Its effect on the slabs is untested.", "warnings": ["Nothing tests how far the two crystals would react in time, or whether this interface could be grown. Other faces, endings or oxygen contents can give very different values."], "caution": "Some of these results are doubtful; see the notes after them.", "substrate": {"formula": "Si3N4", "space_group": "P6_3/m", "lattice_lengths_A": [7.597, 7.597, 2.903], "face": "(11-20)", "cells_in_the_ending": 1, "outer_planes_before_relaxing": "N, Si₂N at 1.0 Å, N at 1.4 Å, SiN₂ at 2.4 Å (the cut goes through a plane of Si₂N₂, and leaves it partly filled, with N)", "on_the_relaxed_bare_face": "each element's outermost atom lies at a depth of 0.0 Å for N and 0.6 Å for Si", "hse06_gap_eV": 5.79, "r2scan_rvv10_gap_without_spin_orbit_coupling_eV": 4.97, "spin_orbit_coupling_included": false, "bare_ionisation_energy_eV": 10.05, "bare_electron_affinity_eV": 4.26}, "film": {"formula": "CdSnP2", "space_group": "I-42d", "lattice_lengths_A": [5.911, 5.911, 11.564], "face": "(101)", "cells_in_the_ending": 2, "outer_planes_before_relaxing": "Cd, P at 0.7 Å, Cd at 1.3 Å, P₂ at 2.0 Å", "on_the_relaxed_bare_face": "each element's outermost atom lies at a depth of 0.0 Å for P, 0.4 Å for Cd and 2.1 Å for Sn", "note": "The lattice lengths are the unstrained crystal's, and the bare levels the strained film's.", "hse06_gap_eV": 1.2, "r2scan_rvv10_gap_without_spin_orbit_coupling_eV": 0.82, "spin_orbit_coupling_included": true, "bare_ionisation_energy_eV": 5.37, "bare_electron_affinity_eV": 4.17}, "fit": "2 cells of CdSnP₂(101) on 2 of Si₃N₄(11-20), with [010] along [0001], in 76.4 Å² and 220 atoms; the film is strained by +1.3% and −1.8% in the plane and +0.5% along its normal", "values": {"valence_offset_eV": 1.49, "conduction_offset_eV": -3.1, "work_of_separation_J_per_m2": 1.76, "shortest_distance_across_A": 1.74, "interface_dipole_eV": -3.19, "alignment": "straddling (type I), with the lower conduction edge in CdSnP₂ and the higher valence edge in CdSnP₂"}, "standard_errors": {"work_of_separation_J_per_m2": 0.21, "valence_offset_eV": 0.93, "conduction_offset_eV": 0.93, "interface_dipole_eV": 1.24, "shortest_distance_across_A": 0.02}, "definitions": {"valence_offset_eV": "The film's valence edge less the substrate's.", "conduction_offset_eV": "The film's conduction edge less the substrate's.", "work_of_separation_J_per_m2": "The energy to part the interface into two relaxed slabs, with the film still strained.", "shortest_distance_across_A": "The shortest distance between an atom of the substrate and one of the film.", "interface_dipole_eV": "How far joining raises the film's levels against the substrate's, from where a common vacuum level puts them.", "standard_errors": "Rough allowances for tied endings, a field in a slab, charge in r²SCAN's bands or a semimetal's gap on the k-mesh. They aren't statistical, and leave out the method's own error."}, "search": ["the learned potential PET-MAD, with D3's dispersion, relaxed 64 placings of 4 pairs of endings, and has a work of separation of 1.68 J/m² for this one", "Si₃N₄ ends, before relaxing and in one cell of its face, in N, Si₂N at 1.0 Å, N at 1.4 Å, SiN₂ at 2.4 Å (the cut goes through a plane of Si₂N₂, and leaves it partly filled, with N)", "CdSnP₂(101) is made neutral by a partly filled outer plane, and ends, before relaxing and in 2 cells of its face, in Cd, P at 0.7 Å, Cd at 1.3 Å, P₂ at 2.0 Å"], "other_endings": ["in the same DFT with Si₃N₄ ending in Si₂N, N at 1.1 Å, N at 1.4 Å, SiN₂ at 2.3 Å (the cut goes through a plane of Si₂N₂, and leaves it partly filled, with Si₂N), which ranks 0.07 J/m² behind: valence offset +0.22 eV, conduction offset −4.37 eV, dipole −0.72 eV and work of separation 2.18 J/m², with a bare ionisation energy of 6.31 eV for Si₃N₄ and P–N nearest across (its joined cell's furthest atom, of Cd, moved 2.67 Å; less sure, for a field in a slab, next to no gap in the joined cell, states deep in a bare slab's gap, a rearranged joined cell and a rearranged bare slab)", "in the same DFT with CdSnP₂ ending in P, Cd₂ at 0.7 Å, P₂ at 1.4 Å, Sn₂ at 2.0 Å, which ranks 0.18 J/m² behind: valence offset +3.34 eV, conduction offset −1.25 eV, dipole −1.59 eV and work of separation 1.63 J/m², with a bare ionisation energy of 5.12 eV for CdSnP₂ and P–N nearest across (its joined cell's furthest atom, of Si, moved 1.06 Å; less sure, for a field in a slab, states deep in a bare slab's gap and a rearranged bare slab)", "another pair of endings ties with the first, in this ranking or in the potential's alone, so its values could have come first"], "bonding": "shortest distance across 1.74 Å (P–N, the film's atom first); contacts within 1.17 times their covalent radii and 0.7 Å of both atoms' shortest: P–N 1.3 per nm² at 1.74 Å, Sn–N 1.3 per nm² at 2.15 Å, Cd–N 1.3 per nm² at 2.23 Å, P–Si 2.6 per nm² at 2.31–2.32 Å, Cd–Si 1.3 per nm² at 2.49 Å", "structure": {"cell_A": [[5.805, 0.0, 0.0], [0.0, 13.159, 0.0], [0.0, 0.0, 60.48]], "symbols": "N Si N Si N Si N N Si N N Si N Si Si N Si N N Si N N Si N N Si N Si Si N Si N N Si N N Si N N Si N Si Si N Si N N Si N N Si N N Si N Si Si N Si N N Si N N Si N Si N Si N N Si N Si N Si N N Si N N Si N Si Si N Si N N Si N N Si N N Si N Si Si N Si N N Si N N Si N N Si N Si Si N Si N N Si N N Si N N Si N Si Si N Si N N Si N N Si N Si N Si N Cd P Cd P P Sn Sn P P Sn Sn P P Cd Cd P P Cd Cd P P Sn Sn P P Sn Sn P P Cd Cd P P Cd Cd P P Sn Sn P P Sn Sn P P Cd Cd P P Cd Cd P P Sn Sn P P Sn Sn P P Cd Cd P P Cd Cd P P Sn Sn P P Sn Sn P P Cd P Cd", "substrate_atoms": 140, "positions_from_the_learned_potential_A": [[2.18, 8.69, 7.04], [0.72, 8.3, 7.62], [0.72, 6.36, 7.9], [2.18, 5.62, 8.32], [0.72, 2.19, 8.34], [2.18, 2.52, 9.01], [2.17, 4.36, 9.38], [0.72, 8.64, 9.46], [0.73, 10.05, 10.31], [2.18, 10.93, 10.51], [2.18, 2.01, 10.77], [0.73, 7.56, 10.75], [2.18, 6.65, 10.88], [2.18, 4.88, 10.98], [0.72, 1.58, 11.56], [0.72, 12.98, 11.79], [2.18, 12.09, 11.86], [0.73, 4.54, 11.83], [0.73, 8.87, 12.04], [2.18, 9.28, 13.0], [2.18, 10.97, 13.2], [0.73, 2.19, 13.2], [0.73, 3.91, 13.41], [2.18, 4.41, 14.22], [2.18, 8.55, 14.57], [0.73, 1.15, 14.57], [2.18, 0.2, 14.6], [2.18, 11.64, 14.79], [0.73, 8.1, 15.4], [0.73, 6.38, 15.59], [2.18, 5.43, 15.62], [0.73, 11.19, 15.63], [0.73, 2.17, 15.97], [2.18, 2.67, 16.78], [2.18, 4.39, 17.0], [0.73, 8.77, 17.0], [0.73, 10.49, 17.21], [2.18, 10.99, 18.02], [2.18, 1.97, 18.37], [0.73, 7.73, 18.37], [2.18, 6.78, 18.4], [2.18, 5.06, 18.59], [0.73, 1.52, 19.2], [0.73, 12.96, 19.39], [2.18, 12.01, 19.42], [0.73, 4.61, 19.42], [0.73, 8.75, 19.77], [2.18, 9.25, 20.58], [2.18, 10.96, 20.78], [0.76, 2.18, 20.78], [0.74, 3.89, 21.01], [2.18, 4.45, 21.81], [2.18, 8.61, 22.18], [0.75, 1.13, 22.15], [2.18, 0.19, 22.22], [2.18, 11.62, 22.38], [0.73, 8.19, 23.02], [0.74, 6.47, 23.19], [2.17, 5.48, 23.21], [0.72, 11.19, 23.19], [0.74, 2.24, 23.49], [2.19, 2.76, 24.37], [2.15, 4.49, 24.63], [0.71, 8.82, 24.62], [0.76, 10.56, 24.8], [2.16, 11.03, 25.62], [0.65, 7.72, 25.95], [2.2, 6.93, 26.17], [2.21, 5.13, 26.3], [0.71, 4.76, 27.09], [5.08, 8.69, 7.04], [3.63, 8.3, 7.62], [3.63, 6.36, 7.9], [5.08, 5.62, 8.32], [3.63, 2.19, 8.34], [5.08, 2.52, 9.01], [5.08, 4.36, 9.38], [3.63, 8.64, 9.46], [3.63, 10.05, 10.31], [5.08, 10.93, 10.51], [5.08, 2.01, 10.77], [3.63, 7.56, 10.75], [5.08, 6.65, 10.88], [5.08, 4.88, 10.98], [3.63, 1.58, 11.56], [3.63, 12.98, 11.79], [5.08, 12.09, 11.86], [3.63, 4.54, 11.83], [3.63, 8.87, 12.04], [5.08, 9.28, 13.0], [5.08, 10.97, 13.2], [3.63, 2.19, 13.2], [3.63, 3.91, 13.41], [5.08, 4.41, 14.22], [5.08, 8.55, 14.57], [3.63, 1.15, 14.57], [5.08, 0.2, 14.6], [5.08, 11.64, 14.79], [3.63, 8.1, 15.4], [3.63, 6.38, 15.59], [5.08, 5.43, 15.62], [3.63, 11.19, 15.63], [3.63, 2.17, 15.97], [5.08, 2.67, 16.78], [5.08, 4.39, 17.0], [3.63, 8.77, 17.0], [3.63, 10.49, 17.21], [5.08, 10.99, 18.02], [5.08, 1.97, 18.37], [3.63, 7.73, 18.37], [5.08, 6.78, 18.4], [5.08, 5.06, 18.59], [3.63, 1.52, 19.2], [3.63, 12.96, 19.39], [5.08, 12.01, 19.42], [3.63, 4.61, 19.42], [3.63, 8.75, 19.77], [5.08, 9.25, 20.58], [5.08, 10.96, 20.78], [3.6, 2.18, 20.77], [3.62, 3.89, 21.02], [5.09, 4.16, 21.94], [5.08, 8.61, 22.18], [3.61, 1.13, 22.14], [5.08, 0.21, 22.19], [5.07, 11.64, 22.37], [3.62, 8.2, 23.03], [3.6, 6.47, 23.21], [5.08, 5.89, 23.87], [3.63, 11.2, 23.21], [3.63, 2.27, 23.46], [5.09, 3.17, 23.46], [5.1, 4.36, 24.61], [3.65, 8.85, 24.63], [3.58, 10.59, 24.85], [5.09, 11.09, 25.58], [3.72, 7.76, 25.95], [5.08, 6.63, 25.54], [5.03, 4.89, 26.25], [3.62, 4.63, 27.06], [3.88, 2.7, 53.0], [2.08, 4.26, 53.44], [3.46, 6.02, 52.21], [2.27, 8.26, 52.01], [5.58, 1.32, 51.91], [3.6, 9.99, 50.83], [1.03, 3.45, 51.3], [5.37, 5.44, 50.63], [2.44, 12.15, 50.9], [0.97, 7.43, 50.0], [3.97, 0.82, 50.01], [5.45, 9.46, 49.3], [2.5, 2.79, 49.35], [1.12, 11.53, 48.72], [3.89, 4.81, 48.62], [2.42, 6.83, 48.02], [5.35, 0.24, 47.99], [3.93, 8.81, 47.35], [1.02, 2.23, 47.35], [2.48, 10.81, 46.63], [5.38, 4.23, 46.63], [3.92, 12.78, 46.02], [1.02, 6.2, 46.02], [5.42, 8.19, 45.36], [2.52, 1.61, 45.36], [1.02, 10.17, 44.69], [3.92, 3.59, 44.69], [5.38, 12.14, 44.08], [2.48, 5.57, 44.08], [1.03, 0.98, 43.37], [3.93, 7.56, 43.37], [2.44, 9.55, 42.71], [5.34, 2.97, 42.71], [3.93, 11.54, 42.06], [1.02, 4.96, 42.06], [2.48, 0.37, 41.34], [5.38, 6.95, 41.34], [3.92, 2.35, 40.73], [1.02, 8.93, 40.73], [5.42, 10.91, 40.07], [2.52, 4.33, 40.07], [1.02, 12.9, 39.4], [3.92, 6.32, 39.4], [5.38, 1.71, 38.79], [2.48, 8.29, 38.79], [1.03, 3.71, 38.07], [3.93, 10.29, 38.07], [2.44, 12.27, 37.42], [5.34, 5.7, 37.42], [3.93, 1.1, 36.76], [1.02, 7.68, 36.76], [2.48, 3.1, 36.05], [5.38, 9.68, 36.05], [3.92, 5.07, 35.44], [1.02, 11.65, 35.44], [5.42, 0.48, 34.77], [2.52, 7.06, 34.77], [1.02, 2.46, 34.11], [3.92, 9.04, 34.11], [5.38, 4.44, 33.5], [2.48, 11.02, 33.5], [1.03, 6.44, 32.78], [3.93, 13.01, 32.78], [2.47, 1.92, 32.23], [5.26, 8.32, 32.04], [3.83, 3.96, 31.46], [1.07, 10.19, 31.57], [2.35, 5.86, 30.55], [5.58, 12.28, 30.98], [3.98, 7.71, 29.86], [0.97, 1.23, 30.37], [4.83, 2.57, 29.44], [2.61, 9.92, 29.58], [0.23, 5.24, 29.1], [4.2, 11.82, 28.97], [5.1, 8.64, 27.58], [3.19, 1.12, 28.94], [1.4, 11.03, 27.71], [5.24, 12.4, 26.7], [2.62, 1.77, 26.63]], "relaxed_positions_A": [[2.18, 8.69, 7.04], [0.72, 8.3, 7.62], [0.72, 6.36, 7.9], [2.18, 5.62, 8.32], [0.72, 2.19, 8.34], [2.18, 2.52, 9.01], [2.17, 4.36, 9.38], [0.72, 8.64, 9.46], [0.73, 10.05, 10.31], [2.18, 10.93, 10.51], [2.18, 2.01, 10.77], [0.73, 7.56, 10.75], [2.18, 6.65, 10.88], [2.18, 4.88, 10.98], [0.72, 1.58, 11.56], [0.72, 12.98, 11.79], [2.18, 12.09, 11.86], [0.73, 4.54, 11.83], [0.73, 8.87, 12.04], [2.18, 9.28, 13.0], [2.18, 10.97, 13.2], [0.73, 2.19, 13.2], [0.73, 3.91, 13.41], [2.18, 4.41, 14.22], [2.18, 8.55, 14.57], [0.73, 1.15, 14.57], [2.18, 0.2, 14.6], [2.18, 11.64, 14.79], [0.73, 8.1, 15.4], [0.73, 6.38, 15.59], [2.18, 5.43, 15.62], [0.73, 11.19, 15.63], [0.73, 2.17, 15.97], [2.18, 2.67, 16.78], [2.18, 4.39, 17.0], [0.73, 8.77, 17.0], [0.73, 10.49, 17.21], [2.18, 10.99, 18.02], [2.18, 1.97, 18.37], [0.73, 7.73, 18.37], [2.18, 6.78, 18.4], [2.18, 5.06, 18.59], [0.73, 1.52, 19.2], [0.73, 12.96, 19.39], [2.18, 12.01, 19.42], [0.73, 4.61, 19.42], [0.73, 8.75, 19.77], [2.18, 9.25, 20.58], [2.18, 10.96, 20.78], [0.76, 2.18, 20.78], [0.74, 3.89, 21.02], [2.18, 4.46, 21.81], [2.18, 8.61, 22.17], [0.75, 1.14, 22.16], [2.18, 0.18, 22.2], [2.18, 11.62, 22.38], [0.73, 8.19, 23.02], [0.74, 6.47, 23.2], [2.17, 5.48, 23.22], [0.72, 11.18, 23.19], [0.75, 2.25, 23.49], [2.19, 2.75, 24.41], [2.15, 4.49, 24.63], [0.71, 8.82, 24.63], [0.76, 10.56, 24.81], [2.16, 11.02, 25.62], [0.66, 7.73, 25.97], [2.2, 6.93, 26.18], [2.21, 5.13, 26.31], [0.71, 4.75, 27.11], [5.08, 8.69, 7.04], [3.63, 8.3, 7.62], [3.63, 6.36, 7.9], [5.08, 5.62, 8.32], [3.63, 2.19, 8.34], [5.08, 2.52, 9.01], [5.08, 4.36, 9.38], [3.63, 8.64, 9.46], [3.63, 10.05, 10.31], [5.08, 10.93, 10.51], [5.08, 2.01, 10.77], [3.63, 7.56, 10.75], [5.08, 6.65, 10.88], [5.08, 4.88, 10.98], [3.63, 1.58, 11.56], [3.63, 12.98, 11.79], [5.08, 12.09, 11.86], [3.63, 4.54, 11.83], [3.63, 8.87, 12.04], [5.08, 9.28, 13.0], [5.08, 10.97, 13.2], [3.63, 2.19, 13.2], [3.63, 3.91, 13.41], [5.08, 4.41, 14.22], [5.08, 8.55, 14.57], [3.63, 1.15, 14.57], [5.08, 0.2, 14.6], [5.08, 11.64, 14.79], [3.63, 8.1, 15.4], [3.63, 6.38, 15.59], [5.08, 5.43, 15.62], [3.63, 11.19, 15.63], [3.63, 2.17, 15.97], [5.08, 2.67, 16.78], [5.08, 4.39, 17.0], [3.63, 8.77, 17.0], [3.63, 10.49, 17.21], [5.08, 10.99, 18.02], [5.08, 1.97, 18.37], [3.63, 7.73, 18.37], [5.08, 6.78, 18.4], [5.08, 5.06, 18.59], [3.63, 1.52, 19.2], [3.63, 12.96, 19.39], [5.08, 12.01, 19.42], [3.63, 4.61, 19.42], [3.63, 8.75, 19.77], [5.08, 9.25, 20.58], [5.08, 10.96, 20.78], [3.6, 2.18, 20.77], [3.62, 3.89, 21.02], [5.09, 4.17, 21.95], [5.08, 8.61, 22.18], [3.61, 1.14, 22.15], [5.08, 0.21, 22.18], [5.07, 11.64, 22.38], [3.62, 8.2, 23.03], [3.6, 6.47, 23.22], [5.08, 5.88, 23.88], [3.63, 11.19, 23.21], [3.62, 2.27, 23.46], [5.09, 3.17, 23.47], [5.1, 4.36, 24.62], [3.65, 8.85, 24.63], [3.59, 10.59, 24.86], [5.09, 11.09, 25.59], [3.73, 7.77, 25.97], [5.08, 6.62, 25.55], [5.03, 4.88, 26.27], [3.61, 4.59, 27.07], [3.88, 2.67, 53.05], [2.08, 4.23, 53.49], [3.46, 5.99, 52.26], [2.27, 8.23, 52.06], [5.58, 1.29, 51.96], [3.6, 9.96, 50.88], [1.03, 3.42, 51.35], [5.37, 5.41, 50.68], [2.44, 12.12, 50.95], [0.97, 7.4, 50.05], [3.96, 0.79, 50.06], [5.45, 9.43, 49.35], [2.5, 2.76, 49.4], [1.12, 11.5, 48.77], [3.89, 4.78, 48.67], [2.42, 6.8, 48.07], [5.35, 0.21, 48.04], [3.93, 8.78, 47.4], [1.02, 2.2, 47.4], [2.48, 10.77, 46.68], [5.38, 4.2, 46.68], [3.92, 12.75, 46.07], [1.02, 6.17, 46.07], [5.42, 8.15, 45.41], [2.52, 1.57, 45.41], [1.02, 10.14, 44.74], [3.92, 3.56, 44.74], [5.38, 12.11, 44.13], [2.48, 5.53, 44.13], [1.03, 0.95, 43.41], [3.93, 7.53, 43.41], [2.44, 9.52, 42.76], [5.34, 2.94, 42.76], [3.93, 11.5, 42.11], [1.02, 4.92, 42.11], [2.48, 0.34, 41.39], [5.38, 6.92, 41.39], [3.92, 2.32, 40.78], [1.02, 8.9, 40.78], [5.42, 10.88, 40.11], [2.52, 4.3, 40.11], [1.02, 12.87, 39.45], [3.92, 6.29, 39.45], [5.38, 1.68, 38.84], [2.48, 8.26, 38.84], [1.03, 3.68, 38.12], [3.93, 10.26, 38.12], [2.44, 12.24, 37.47], [5.34, 5.66, 37.47], [3.93, 1.07, 36.81], [1.02, 7.65, 36.81], [2.48, 3.07, 36.1], [5.38, 9.65, 36.1], [3.92, 5.04, 35.49], [1.02, 11.62, 35.49], [5.42, 0.45, 34.82], [2.52, 7.03, 34.82], [1.02, 2.43, 34.16], [3.92, 9.01, 34.16], [5.38, 4.41, 33.55], [2.48, 10.99, 33.55], [1.03, 6.4, 32.83], [3.93, 12.98, 32.83], [2.48, 1.88, 32.3], [5.25, 8.29, 32.08], [3.81, 3.92, 31.53], [1.08, 10.15, 31.6], [2.33, 5.82, 30.57], [5.6, 12.26, 31.03], [3.98, 7.68, 29.89], [0.97, 1.21, 30.44], [4.84, 2.56, 29.5], [2.6, 9.91, 29.57], [0.19, 5.19, 29.14], [4.21, 11.81, 29.01], [5.11, 8.68, 27.59], [3.17, 1.12, 28.98], [1.38, 11.08, 27.71], [5.21, 12.41, 26.73], [2.65, 1.93, 26.71]], "largest_force_eV_per_A": 0.022}, "notes_on_the_results": {"warnings": ["The slab of Si₃N₄ carries a field, by which its levels are put 0.59 eV higher at the interface than in its middle. The values are less sure for that.", "Alone, the slab of Si₃N₄ has states deep in its gap, as a face that isn't fully reconstructed does. Its bare levels, the dipole and the work may therefore be far from a real surface's, and so may the line-up where the crystals hardly bond.", "CdSnP₂'s bare levels, and so the dipole, are those of its partly filled plane, and may be far from a real surface's. So may the line-up, where the crystals hardly bond.", "The joined cell has next to no gap in r²SCAN, so the offsets depend on how the states there are filled.", "The joined cell has rearranged, moving an atom of Cd in CdSnP₂ by 2.6 Å, and another search could end elsewhere.", "The crystals have begun to react or mix, and the values include that. These atoms have lost at least half of their shortest bonds to their own crystal, and are bonded to the other: 1 Cd of CdSnP₂ (from P to Si)."]}, "run_times": ["structure search with the learned potential PET-MAD and D3 (220 atoms): 1,122 s on 16 vCPUs (AMD EPYC).", "r²SCAN+rVV10 potentials and edges of a bulk crystal in our DFT code, 2 runs (8 to 14 atoms): 7 to 12 s each on 16 vCPUs (AMD EPYC).", "HSE06 band edges of a bulk crystal in our DFT code, 2 runs (8 to 14 atoms): 9 to 12 s each on 16 vCPUs (AMD EPYC).", "r²SCAN+rVV10 relaxation of a slab in our DFT code, 7 runs (80 to 220 atoms): 109 to 1,789 s each on 16 vCPUs (AMD EPYC, Intel Xeon).", "r²SCAN+rVV10 single point of a slab in our DFT code, 7 runs (80 to 220 atoms): 40 to 467 s each on 16 vCPUs (AMD EPYC)."]}